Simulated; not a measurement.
{"series": "Adsorption of ethyl compounds, EtX, on aminated monoclinic HfO₂(001), with 3.8 bridging NH₂ and 3.8 bridging OH per nm², beyond DFT", "what_changes": "the head group X", "about": "These values are gathered from the members' own records, and the series may have further members that aren't given here. A pair of members is compared in the methods that have both. The methods disagree on it if two put it in opposite orders, each by more than any stated margin, and it's otherwise too close to tell if one is within that margin. Signs are counted likewise. A percentage is null where the mean size is within the margin. Agreement between methods doesn't show that they're right.", "quantities": [{"quantity": "adsorption energy, in eV", "methods_and_checks": ["Plane-wave PAW DFT, with one adsorbate in a periodic slab's cell. A learned potential proposed the poses, r²SCAN+rVV10 relaxed the best, and the other functionals took its lowest structure, which they relaxed again on metals and left as it was elsewhere, so another form may be lower in them. Each value is for the lowest structure found in which the adsorbate stays whole, counted from the clean slab and the free adsorbate, and is negative for binding. A member that reacted in every start, or in effect in its lowest structure, is missing. Reactions weren't searched for and no barrier was calculated, so a member with no remark on a lower product may be only metastable too. Members can also differ in their cell, as each one's coverage shows, and unlike surfaces in their slab's thickness and in how fully they're ended. The methods beyond DFT are single points on r²SCAN+rVV10's structures. The RPA takes the whole slab and PBEsol's orbitals, and rSE adds renormalised single excitations. A CCSD(T)-corrected value is RPA+rSE's on the slab, or failing that r²SCAN+rVV10's, plus CCSD(T)'s difference from it on a capped cluster."], "members": [{"member": "EtOH", "note": "0.9 per nm²; O bonded to the surface's Hf at 2.37 Å, hydrogen-bonded; counted from a metastable form of the clean slab; in r²SCAN+rVV10 its class is unchecked against measurements; in RPA+rSE its class is unchecked against measurements", "RPA+rSE": -1.1, "RPA": -0.92, "r²SCAN+rVV10": -1.1, "rev-vdW-DF2": -0.93, "RPBE-D3": -0.81, "HSE06-D3": -1.03, "ωB97M-V": -1.11}, {"member": "EtSH", "note": "0.9 per nm²; S bonded to the surface's Hf at 2.98 Å, hydrogen-bonded; counted from a metastable form of the clean slab; in r²SCAN+rVV10 its class is unchecked against measurements; in RPA+rSE its class is unchecked against measurements", "RPA+rSE": -0.72, "RPA": -0.52, "r²SCAN+rVV10": -0.72, "rev-vdW-DF2": -0.57, "RPBE-D3": -0.55, "HSE06-D3": -0.78, "ωB97M-V": -0.75}], "agreement": {"margin": 0.05, "all methods": {"on_each_member's_sign": {"agree": 2, "disagree": 0}, "on_each_pair's_order": {"agree": 1, "disagree": 0}}, "RPA against RPA+rSE": {"on_each_member's_sign": {"agree": 2, "disagree": 0}, "on_each_pair's_order": {"agree": 1, "disagree": 0}, "mean_difference": 0.19, "mean_absolute_difference_as_percent_of_the_mean_size": 20.9, "mean_absolute_difference_in_changes_between_members_as_percent_of_their_mean_size": 5.3}, "r²SCAN+rVV10 against RPA+rSE": {"on_each_member's_sign": {"agree": 2, "disagree": 0}, "on_each_pair's_order": {"agree": 1, "disagree": 0}, "mean_difference": 0.0, "mean_absolute_difference_as_percent_of_the_mean_size": 0.0, "mean_absolute_difference_in_changes_between_members_as_percent_of_their_mean_size": 0.0}, "rev-vdW-DF2 against RPA+rSE": {"on_each_member's_sign": {"agree": 2, "disagree": 0}, "on_each_pair's_order": {"agree": 1, "disagree": 0}, "mean_difference": 0.16, "mean_absolute_difference_as_percent_of_the_mean_size": 17.6, "mean_absolute_difference_in_changes_between_members_as_percent_of_their_mean_size": 5.3}, "RPBE-D3 against RPA+rSE": {"on_each_member's_sign": {"agree": 2, "disagree": 0}, "on_each_pair's_order": {"agree": 1, "disagree": 0}, "mean_difference": 0.23, "mean_absolute_difference_as_percent_of_the_mean_size": 25.3, "mean_absolute_difference_in_changes_between_members_as_percent_of_their_mean_size": 31.6}, "HSE06-D3 against RPA+rSE": {"on_each_member's_sign": {"agree": 2, "disagree": 0}, "on_each_pair's_order": {"agree": 1, "disagree": 0}, "mean_difference": 0.005, "mean_absolute_difference_as_percent_of_the_mean_size": 7.1, "mean_absolute_difference_in_changes_between_members_as_percent_of_their_mean_size": 34.2}, "ωB97M-V against RPA+rSE": {"on_each_member's_sign": {"agree": 2, "disagree": 0}, "on_each_pair's_order": {"agree": 1, "disagree": 0}, "mean_difference": -0.02, "mean_absolute_difference_as_percent_of_the_mean_size": 2.2, "mean_absolute_difference_in_changes_between_members_as_percent_of_their_mean_size": 5.3}}}]}